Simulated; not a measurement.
{"material": "Cmcm NbB(010) on F-43m AlAs(110)", "family": "metals on semiconductors and insulators", "design": {"substrate": "AlAs", "film": "NbB", "fit": 1}, "method": "One abrupt interface between two stoichiometric slabs in vacuum, at 0 K, with the film strained to the substrate. Indices are on the axes of each space group's standard setting. Each crystal was relaxed beforehand in r²SCAN+rVV10 in VASP. The learned potential PET-MAD ranked its faces and endings, and with D3 chose the arrangement, and but for magnetic metals and some other magnets set the film's thinning and inner displacements and each slab's far face, which DFT holds as they are. r²SCAN+rVV10 in our DFT code (PAW, 480 eV, dipole correction) relaxed up to 6 Å on each side of the interface, and the same atoms of each slab alone, for up to three pairs of endings. The values are those of the pair with the highest work of separation less the cost of its two cuts, which is the potential's less what the bare slabs gain in DFT. Band edges are those of the unstrained bulk crystals in HSE06, plus any spin–orbit shift from r²SCAN in VASP, lined up by the atoms' potentials in each slab's middle, and followed to the interface along any field there.", "check_against_measurements": {"summary": "The barriers were compared with published measurements on 249 pairs, whatever face was measured and with a pair's two barriers related by its measured gap, and were 0.45 eV off for electrons and 0.53 for holes (root mean square), with the largest misses on wide gaps. Their differences between two substrates under one metal beat predicting none, though for electrons only narrowly without the gaps of over 5 eV, but those between two metals on one substrate didn't: they were 0.44 eV off against 0.38, though 70% of those measured at 0.2 eV or more had the right sign. The works were compared with those of 62 pairs, mostly from liquid drops on ceramics or glass and then raised by 28% (the median by which the solid metals' calculated surface energies exceed their liquids' measured surface tensions), and were 0.76 J/m² too high on average, most of all on nitrides, SiC and diamond, and their differences were worse than predicting none (1.04 against 0.54 J/m²). The dipole is unchecked. Where two metals' barriers were calculated to differ by 0.65 eV or more, the measured difference was typically a third of that, so a ranking of metals is the calculation's, and may not hold in real contacts. The 25 electron barriers that were calculated at 0.6 eV or less, with 1.5 eV or more for holes, were 0.5 eV too low on average. About a fifth of the library was added after this comparison: most of its magnets, ordered alloys and semimetals, every crystal of over 24 atoms, and those with Pr, Nd or a noble gas. Eleven electron barriers with those metals, seven of them Cr's, were then 0.77 eV off, or 0.43 without Cr on BN, which was 2.2 eV too low. Three more were stopped unfinished.", "properties": {"electron barrier": {"bar": "missed, with an error in a change of substrate of 0.63 eV, against a bar of 0.40 and 1.31 for predicting no change", "least_change_taken_as_resolved": "0.65 eV"}, "hole barrier": {"bar": "missed, with an error in a change of substrate of 0.80 eV, against a bar of 0.40 and 1.71 for predicting no change", "least_change_taken_as_resolved": "0.8 eV"}}, "failed": {"a barrier's change between two metals on one substrate": "an error of 0.44 eV, against a bar of 0.40 and 0.38 for predicting no change", "work of separation": "an error in a change of 1.04 J/m², against a bar of 0.45 and 0.54 for predicting no change"}}, "known_limit": "Against measurements of liquid metals on crystals with a gap, this method's works of separation did worse than predicting no change. They are those of ideal, clean faces, and can be many times the measured ones, above all on diamond, SiC and nitrides. Our DFT code often warns that a k-mesh, which is shifted off Γ, lacks the crystal's symmetry. For 107 bulk crystals with that warning, the HSE06 gaps were within 0.1 eV of VASP's. Its effect on the slabs is untested.", "warnings": ["Nothing tests how far the two crystals would react in time, or whether this interface could be grown. Other faces, endings or oxygen contents can give very different values."], "caution": "Some of these results are doubtful; see the notes after them.", "substrate": {"formula": "AlAs", "space_group": "F-43m", "lattice_lengths_A": [5.667, 5.667, 5.667], "face": "(110)", "cells_in_the_ending": 1, "outer_planes_before_relaxing": "AlAs, AlAs at 2.0 Å", "on_the_relaxed_bare_face": "each element's outermost atom lies at a depth of 0.0 Å for As and 0.7 Å for Al", "hse06_gap_eV": 1.98, "r2scan_rvv10_gap_without_spin_orbit_coupling_eV": 1.76, "spin_orbit_coupling_included": true, "bare_ionisation_energy_eV": 5.74, "bare_electron_affinity_eV": 3.76}, "film": {"formula": "NbB", "space_group": "Cmcm", "lattice_lengths_A": [3.292, 8.725, 3.164], "face": "(010)", "cells_in_the_ending": 1, "outer_planes_before_relaxing": "Nb, B at 0.8 Å, B at 1.8 Å, Nb at 2.5 Å", "on_the_relaxed_bare_face": "each element's outermost atom lies at a depth of 0.0 Å for Nb and 0.8 Å for B", "note": "The lattice lengths are the unstrained crystal's, and the bare levels the strained film's.", "bare_work_function_eV": 4.26}, "fit": "9 cells of NbB(010) on 4 of AlAs(110), with [10-3] along [1-1-1], in 90.8 Å² and 180 atoms; the film is strained by −0.6% and −2.5% in the plane and +0.8% along its normal", "values": {"electron_barrier_eV": 0.97, "hole_barrier_eV": 1.01, "work_of_separation_J_per_m2": 2.89, "shortest_distance_across_A": 2.56, "interface_dipole_eV": -0.48}, "standard_errors": {}, "definitions": {"electron_barrier_eV": "The substrate's conduction edge less the Fermi level.", "hole_barrier_eV": "The Fermi level less the substrate's valence edge.", "work_of_separation_J_per_m2": "The energy to part the interface into two relaxed slabs, with the film still strained.", "shortest_distance_across_A": "The shortest distance between an atom of the substrate and one of the film.", "interface_dipole_eV": "How far joining raises the film's levels against the substrate's, from where a common vacuum level puts them."}, "search": ["the learned potential PET-MAD, with D3's dispersion, relaxed 32 placings, and has a work of separation of 2.79 J/m² for this one", "AlAs ends, before relaxing and in one cell of its face, in AlAs, AlAs at 2.0 Å", "NbB ends, before relaxing and in one cell of its face, in Nb, B at 0.8 Å, B at 1.8 Å, Nb at 2.5 Å"], "other_endings": [], "bonding": "shortest distance across 2.56 Å (B–Al, the film's atom first); contacts within 1.17 times their covalent radii and 0.7 Å of both atoms' shortest: Nb–As 15.4 per nm² at 2.65–2.98 Å, Nb–Al 15.4 per nm² at 2.70–2.98 Å", "structure": {"cell_A": [[8.015, 5.667, 0.0], [-8.015, 5.667, 0.0], [0.0, 0.0, 43.2]], "symbols": "Al As Al As Al As Al As Al As Al As Al As Al As Al As Al As Al As Al As Al As Al As Al As Al As Al As Al As Al As Al As Al As Al As Al As Al As Al As Al As Al As Al As Al As Al As Al As Al As Al As Al As Al As Al As Nb B B Nb Nb B B Nb Nb B B Nb Nb B B Nb Nb B B Nb Nb B B Nb Nb B B Nb Nb B B Nb Nb B B Nb Nb B B Nb Nb B B Nb Nb B B Nb Nb B B Nb Nb B B Nb Nb B B Nb Nb B B Nb Nb B B Nb Nb B B Nb Nb B B Nb Nb B B Nb Nb B B Nb Nb B B Nb Nb B B Nb Nb B B Nb Nb B B Nb Nb B B Nb Nb B B Nb", "substrate_atoms": 72, "positions_from_the_learned_potential_A": [[-4.01, 5.24, 7.5], [-2.01, 9.75, 6.82], [-2.0, 8.52, 8.94], [-4.01, 7.09, 9.05], [-4.01, 5.65, 11.06], [-2.0, 9.89, 11.02], [-2.0, 8.5, 13.04], [-4.01, 7.08, 13.04], [-4.01, 5.67, 15.04], [-2.0, 9.92, 15.04], [-2.0, 8.5, 17.05], [-4.01, 7.08, 17.05], [-3.97, 5.67, 19.06], [6.0, 4.33, 18.98], [-1.95, 8.63, 20.96], [-3.94, 7.21, 20.99], [-3.47, 7.01, 23.39], [-1.77, 9.57, 23.3], [-0.0, 10.91, 7.5], [2.0, 4.08, 6.82], [2.0, 2.85, 8.94], [-0.0, 1.43, 9.05], [0.0, 11.32, 11.06], [2.0, 4.22, 11.02], [2.0, 2.83, 13.04], [0.0, 1.42, 13.04], [0.0, 0.0, 15.04], [2.0, 4.25, 15.04], [2.0, 2.83, 17.05], [0.0, 1.42, 17.05], [0.04, 11.28, 18.99], [1.96, 4.26, 19.04], [1.95, 2.77, 20.96], [-0.0, 1.3, 20.98], [-0.1, 0.76, 23.4], [1.83, 3.48, 23.34], [-0.0, 5.24, 7.5], [2.0, 9.75, 6.82], [2.0, 8.52, 8.94], [-0.0, 7.09, 9.05], [0.0, 5.65, 11.06], [2.0, 9.89, 11.02], [2.0, 8.5, 13.04], [0.0, 7.08, 13.04], [-0.0, 5.67, 15.04], [-6.01, 4.25, 15.04], [2.0, 8.5, 17.05], [0.0, 7.08, 17.05], [-0.02, 5.68, 19.05], [-5.96, 4.24, 19.08], [2.09, 8.59, 21.16], [0.02, 7.2, 20.98], [-0.6, 5.93, 22.99], [-5.51, 4.35, 23.3], [4.0, 5.24, 7.5], [-2.01, 4.08, 6.82], [-2.0, 2.85, 8.94], [4.01, 7.09, 9.05], [4.01, 5.65, 11.06], [-2.0, 4.22, 11.02], [-2.0, 2.83, 13.04], [4.01, 7.08, 13.04], [4.01, 5.67, 15.04], [-2.0, 4.25, 15.04], [-2.0, 2.83, 17.05], [4.01, 7.08, 17.05], [3.95, 5.67, 19.04], [-2.01, 4.22, 19.06], [-2.06, 2.62, 20.94], [3.91, 6.92, 21.14], [3.44, 5.91, 23.44], [-1.87, 3.91, 22.91], [-4.06, 3.61, 36.38], [4.4, 7.08, 35.6], [-2.73, 2.67, 34.64], [3.06, 8.02, 33.86], [-2.73, 2.67, 32.04], [5.73, 6.14, 31.26], [-4.06, 3.62, 30.25], [4.4, 7.08, 29.48], [-4.06, 3.61, 27.64], [4.39, 7.07, 26.84], [-2.74, 2.64, 25.89], [5.74, 6.08, 25.06], [-1.39, 1.73, 36.38], [7.07, 5.19, 35.6], [-0.06, 0.78, 34.64], [5.73, 6.13, 33.86], [-0.06, 0.78, 32.04], [0.39, 9.91, 31.26], [-1.39, 1.73, 30.25], [7.07, 5.2, 29.48], [-1.38, 1.73, 27.62], [7.08, 5.2, 26.86], [-0.05, 0.78, 25.87], [0.38, 9.89, 25.07], [-6.74, 5.5, 36.38], [1.73, 8.97, 35.6], [-5.4, 4.56, 34.64], [0.39, 9.91, 33.86], [-5.4, 4.56, 32.04], [3.06, 8.03, 31.26], [-6.73, 5.51, 30.25], [1.73, 8.97, 29.49], [-6.74, 5.52, 27.64], [1.72, 8.97, 26.89], [-5.41, 4.57, 26.0], [3.01, 8.07, 25.08], [2.17, 6.76, 36.38], [2.62, 4.56, 35.6], [3.51, 5.82, 34.64], [1.28, 5.5, 33.86], [3.51, 5.82, 32.04], [3.95, 3.62, 31.26], [2.17, 6.77, 30.25], [2.62, 4.56, 29.48], [2.18, 6.76, 27.65], [2.62, 4.56, 26.84], [3.5, 5.81, 25.89], [3.99, 3.61, 25.04], [4.84, 4.87, 36.38], [-2.73, 8.34, 35.6], [-1.84, 9.6, 34.64], [3.95, 3.61, 33.86], [-1.84, 9.6, 32.04], [-1.39, 7.4, 31.26], [4.84, 4.88, 30.25], [-2.73, 8.34, 29.49], [4.83, 4.88, 27.66], [-2.73, 8.33, 26.87], [-1.84, 9.6, 26.02], [-1.36, 7.45, 25.1], [-0.5, 8.65, 36.38], [-0.06, 6.45, 35.6], [0.84, 7.71, 34.64], [-1.39, 7.39, 33.86], [0.83, 7.71, 32.04], [1.28, 5.51, 31.26], [-0.5, 8.65, 30.25], [-0.06, 6.45, 29.48], [-0.5, 8.66, 27.68], [-0.06, 6.45, 26.89], [0.83, 7.72, 25.95], [1.25, 5.52, 25.09], [0.39, 4.24, 36.38], [0.84, 2.04, 35.6], [1.73, 3.3, 34.64], [-0.5, 2.99, 33.86], [1.73, 3.3, 32.04], [-5.84, 6.77, 31.26], [0.39, 4.25, 30.25], [0.84, 2.04, 29.48], [0.38, 4.23, 27.65], [0.84, 2.03, 26.82], [1.73, 3.3, 25.97], [-5.83, 6.76, 25.01], [3.06, 2.36, 36.38], [-4.51, 5.82, 35.6], [-3.62, 7.08, 34.64], [-5.84, 6.76, 33.86], [-3.62, 7.08, 32.04], [-3.17, 4.88, 31.26], [3.06, 2.36, 30.25], [-4.51, 5.82, 29.48], [3.06, 2.35, 27.64], [-4.51, 5.83, 26.85], [-3.61, 7.07, 25.88], [-3.21, 4.81, 24.98], [-2.28, 6.13, 36.38], [-1.84, 3.93, 35.6], [-0.95, 5.19, 34.64], [-3.17, 4.87, 33.86], [-0.95, 5.19, 32.04], [-0.5, 2.99, 31.26], [-2.28, 6.14, 30.25], [-1.84, 3.93, 29.48], [-2.29, 6.12, 27.63], [-1.84, 3.92, 26.82], [-0.96, 5.19, 25.92], [-0.48, 3.03, 24.98]], "relaxed_positions_A": [[-4.01, 5.24, 7.5], [-2.01, 9.75, 6.82], [-2.0, 8.52, 8.94], [-4.01, 7.09, 9.05], [-4.01, 5.65, 11.06], [-2.0, 9.89, 11.02], [-2.0, 8.5, 13.04], [-4.01, 7.08, 13.04], [-4.01, 5.67, 15.04], [-2.0, 9.92, 15.04], [-2.0, 8.5, 17.05], [-4.01, 7.08, 17.05], [-3.96, 5.68, 19.07], [6.0, 4.34, 18.97], [-1.94, 8.66, 20.97], [-3.94, 7.23, 21.0], [-3.45, 6.94, 23.37], [-1.8, 9.52, 23.36], [-0.0, 10.91, 7.5], [2.0, 4.08, 6.82], [2.0, 2.85, 8.94], [-0.0, 1.43, 9.05], [0.0, 11.32, 11.06], [2.0, 4.22, 11.02], [2.0, 2.83, 13.04], [0.0, 1.42, 13.04], [0.0, 0.0, 15.04], [2.0, 4.25, 15.04], [2.0, 2.83, 17.05], [0.0, 1.42, 17.05], [0.05, 11.28, 18.99], [1.96, 4.26, 19.05], [1.95, 2.79, 21.0], [0.01, 1.3, 20.97], [-0.17, 0.81, 23.36], [1.79, 3.48, 23.4], [-0.0, 5.24, 7.5], [2.0, 9.75, 6.82], [2.0, 8.52, 8.94], [-0.0, 7.09, 9.05], [0.0, 5.65, 11.06], [2.0, 9.89, 11.02], [2.0, 8.5, 13.04], [0.0, 7.08, 13.04], [0.0, 5.67, 15.04], [-6.01, 4.25, 15.04], [2.0, 8.5, 17.05], [0.0, 7.08, 17.05], [-0.02, 5.7, 19.07], [-5.95, 4.24, 19.07], [2.11, 8.61, 21.16], [0.05, 7.23, 20.99], [-0.52, 5.94, 23.0], [-5.53, 4.28, 23.36], [4.0, 5.24, 7.5], [-2.01, 4.08, 6.82], [-2.0, 2.85, 8.94], [4.01, 7.09, 9.05], [4.01, 5.65, 11.06], [-2.0, 4.22, 11.02], [-2.0, 2.83, 13.04], [4.01, 7.08, 13.04], [4.01, 5.67, 15.04], [-2.0, 4.25, 15.04], [-2.0, 2.83, 17.05], [4.01, 7.08, 17.05], [3.95, 5.67, 19.03], [-2.0, 4.23, 19.07], [-2.06, 2.64, 20.96], [3.93, 6.92, 21.11], [3.48, 5.99, 23.4], [-1.85, 3.96, 22.93], [-4.07, 3.59, 36.44], [4.39, 7.05, 35.66], [-2.73, 2.64, 34.7], [3.06, 8.0, 33.92], [-2.73, 2.65, 32.1], [5.73, 6.11, 31.32], [-4.07, 3.59, 30.31], [4.39, 7.06, 29.54], [-4.06, 3.59, 27.7], [4.39, 7.05, 26.88], [-2.75, 2.62, 25.93], [5.73, 6.08, 25.1], [-1.4, 1.7, 36.44], [7.06, 5.16, 35.66], [-0.06, 0.76, 34.7], [5.73, 6.11, 33.92], [-0.06, 0.76, 32.1], [0.38, 9.89, 31.32], [-1.4, 1.7, 30.31], [7.06, 5.17, 29.55], [-1.39, 1.71, 27.67], [7.07, 5.18, 26.89], [-0.05, 0.75, 25.92], [0.38, 9.87, 25.1], [-6.74, 5.48, 36.44], [1.72, 8.94, 35.66], [-5.4, 4.53, 34.7], [0.38, 9.89, 33.92], [-5.4, 4.54, 32.1], [3.06, 8.0, 31.32], [-6.74, 5.48, 30.31], [1.72, 8.94, 29.55], [-6.74, 5.49, 27.7], [1.72, 8.95, 26.92], [-5.41, 4.55, 26.04], [3.02, 8.02, 25.12], [2.16, 6.74, 36.44], [2.61, 4.53, 35.66], [3.5, 5.79, 34.7], [1.27, 5.48, 33.92], [3.5, 5.8, 32.1], [3.95, 3.59, 31.32], [2.16, 6.74, 30.31], [2.61, 4.53, 29.54], [2.17, 6.74, 27.7], [2.61, 4.53, 26.89], [3.5, 5.78, 25.96], [3.96, 3.59, 25.1], [4.83, 4.85, 36.44], [-2.73, 8.31, 35.66], [-1.84, 9.57, 34.7], [3.95, 3.59, 33.92], [-1.84, 9.57, 32.1], [-1.4, 7.37, 31.32], [4.84, 4.85, 30.31], [-2.73, 8.31, 29.54], [4.83, 4.86, 27.71], [-2.74, 8.31, 26.9], [-1.85, 9.59, 26.05], [-1.38, 7.43, 25.13], [-0.51, 8.63, 36.44], [-0.06, 6.42, 35.66], [0.83, 7.68, 34.7], [-1.4, 7.37, 33.92], [0.83, 7.69, 32.1], [1.27, 5.48, 31.32], [-0.51, 8.63, 30.31], [-0.06, 6.42, 29.54], [-0.5, 8.63, 27.72], [-0.06, 6.42, 26.9], [0.83, 7.69, 25.97], [1.3, 5.5, 25.11], [0.38, 4.22, 36.44], [0.83, 2.01, 35.66], [1.72, 3.27, 34.7], [-0.51, 2.96, 33.92], [1.72, 3.28, 32.1], [-5.85, 6.74, 31.32], [0.38, 4.22, 30.31], [0.83, 2.02, 29.54], [0.38, 4.22, 27.68], [0.84, 2.01, 26.87], [1.73, 3.27, 26.01], [-5.84, 6.72, 25.04], [3.05, 2.33, 36.44], [-4.51, 5.79, 35.66], [-3.62, 7.05, 34.7], [-5.85, 6.74, 33.92], [-3.62, 7.06, 32.1], [-3.18, 4.85, 31.32], [3.06, 2.33, 30.31], [-4.51, 5.8, 29.55], [3.06, 2.32, 27.69], [-4.51, 5.8, 26.89], [-3.61, 7.04, 25.93], [-3.23, 4.79, 25.03], [-2.29, 6.11, 36.44], [-1.84, 3.9, 35.66], [-0.95, 5.16, 34.7], [-3.18, 4.85, 33.92], [-0.95, 5.17, 32.1], [-0.51, 2.96, 31.32], [-2.29, 6.11, 30.31], [-1.84, 3.9, 29.54], [-2.29, 6.1, 27.67], [-1.85, 3.9, 26.84], [-0.96, 5.18, 25.93], [-0.5, 2.97, 25.03]], "largest_force_eV_per_A": 0.075}, "notes_on_the_results": {"warnings": ["The joined cell has rearranged, moving an atom of Al in AlAs by 1.4 Å, and another search could end elsewhere.", "The crystals have begun to react or mix, and the values include that. These atoms have lost at least half of their shortest bonds to their own crystal, and are bonded to the other: 1 As of AlAs (from Al to Nb)."]}, "run_times": ["structure search with the learned potential PET-MAD and D3 (180 atoms): 277 s on 16 vCPUs (AMD EPYC).", "r²SCAN+rVV10 potentials and edges of a bulk crystal in our DFT code (2 atoms): 4 s on 16 vCPUs (AMD EPYC).", "HSE06 band edges of a bulk crystal in our DFT code (2 atoms): 6 s on 16 vCPUs (AMD EPYC).", "r²SCAN+rVV10 relaxation of a slab in our DFT code, 3 runs (72 to 180 atoms): 37 to 325 s each on 16 vCPUs (AMD EPYC, Intel Xeon).", "r²SCAN+rVV10 single point of a slab in our DFT code, 3 runs (72 to 180 atoms): 57 to 419 s each on 16 vCPUs (AMD EPYC, Intel Xeon)."]}